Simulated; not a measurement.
{"material": "P6₃/mmc WSe₂(0001) on I-42d ZnSnAs₂(101)", "family": "junctions of semiconductors and insulators", "design": {"substrate": "ZnSnAs2", "film": "WSe2", "fit": 1}, "method": "One abrupt interface between two stoichiometric slabs in vacuum, at 0 K, with the film strained to the substrate. Indices are on the axes of each space group's standard setting. Each crystal was relaxed beforehand in r²SCAN+rVV10 in VASP. The learned potential PET-MAD ranked its faces and endings, and with D3 chose the arrangement, and but for magnetic metals and some other magnets set the film's thinning and inner displacements and each slab's far face, which DFT holds as they are. r²SCAN+rVV10 in our DFT code (PAW, 480 eV, dipole correction) relaxed up to 6 Å on each side of the interface, and the same atoms of each slab alone, for up to three pairs of endings. The values are those of the pair with the highest work of separation less the cost of its two cuts, which is the potential's less what the bare slabs gain in DFT. Band edges are those of the unstrained bulk crystals in HSE06, plus any spin–orbit shift from r²SCAN in VASP, lined up by the atoms' potentials in each slab's middle, and followed to the interface along any field there.", "check_against_measurements": {"summary": "The valence offsets were compared with published measurements on 103 pairs, whatever face was measured, and the conduction offsets on 40, many of them derived from measured gaps. They were 0.91 and 0.93 eV off (root mean square). Half of the valence offsets were within 0.38 eV, but 19 missed by over 1 eV, and the worst by 3.9 eV. Sorted afterwards, those with a face that is said to be made neutral by a partly filled plane, or with a warning of a field, did no better than predicting no change, and those with a gap of over 6 eV were about 1.2 eV off. The work and the dipole are unchecked. About a fifth of the library was added after this comparison: most of its magnets, ordered alloys and semimetals, every crystal of over 24 atoms, and those with Pr, Nd or a noble gas.", "properties": {"valence offset": {"bar": "missed, with a mean error in a change of 0.92 eV, against a bar of 0.35 and 1.76 for predicting no change", "least_change_taken_as_resolved": "0.95 eV"}, "conduction offset": {"bar": "missed, with a mean error in a change of 0.70 eV, against a bar of 0.35 and 1.42 for predicting no change", "least_change_taken_as_resolved": "0.95 eV"}}}, "known_limit": "Our DFT code often warns that a k-mesh, which is shifted off Γ, lacks the crystal's symmetry. For 107 bulk crystals with that warning, the HSE06 gaps were within 0.1 eV of VASP's. Its effect on the slabs is untested.", "warnings": ["Nothing tests how far the two crystals would react in time, or whether this interface could be grown. Other faces, endings or oxygen contents can give very different values."], "caution": "Some of these results are doubtful; see the notes after them.", "substrate": {"formula": "ZnSnAs2", "space_group": "I-42d", "lattice_lengths_A": [5.851, 5.851, 11.709], "face": "(101)", "cells_in_the_ending": 2, "outer_planes_before_relaxing": "Zn, As at 0.7 Å, Zn at 1.3 Å, As₂ at 1.8 Å", "on_the_relaxed_bare_face": "each element's outermost atom lies at a depth of 0.0 Å for As, 0.6 Å for Zn and 2.1 Å for Sn", "hse06_gap_eV": 0.64, "r2scan_rvv10_gap_without_spin_orbit_coupling_eV": 0.35, "spin_orbit_coupling_included": true, "bare_ionisation_energy_eV": 5.03, "bare_electron_affinity_eV": 4.39}, "film": {"formula": "WSe2", "space_group": "P6_3/mmc", "lattice_lengths_A": [3.299, 3.299, 13.083], "face": "(0001)", "cells_in_the_ending": 1, "outer_planes_before_relaxing": "Se, W at 1.7 Å", "on_the_relaxed_bare_face": "each element's outermost atom lies at a depth of 0.0 Å for Se and 1.7 Å for W", "note": "The lattice lengths are the unstrained crystal's, and the bare levels the strained film's.", "hse06_gap_eV": 1.42, "r2scan_rvv10_gap_without_spin_orbit_coupling_eV": 1.12, "spin_orbit_coupling_included": true, "bare_ionisation_energy_eV": 5.15, "bare_electron_affinity_eV": 3.74}, "fit": "8 cells of WSe₂(0001) on 2 of ZnSnAs₂(101), with [1-100] along [010], in 76.6 Å² and 176 atoms; the film is strained by +2.4% and −0.8% in the plane and −0.1% along its normal", "values": {"valence_offset_eV": -0.2, "conduction_offset_eV": 0.58, "work_of_separation_J_per_m2": 0.21, "shortest_distance_across_A": 3.17, "interface_dipole_eV": -0.07, "alignment": "straddling (type I), with the lower conduction edge in ZnSnAs₂ and the higher valence edge in ZnSnAs₂"}, "standard_errors": {}, "definitions": {"valence_offset_eV": "The film's valence edge less the substrate's.", "conduction_offset_eV": "The film's conduction edge less the substrate's.", "work_of_separation_J_per_m2": "The energy to part the interface into two relaxed slabs, with the film still strained.", "shortest_distance_across_A": "The shortest distance between an atom of the substrate and one of the film.", "interface_dipole_eV": "How far joining raises the film's levels against the substrate's, from where a common vacuum level puts them."}, "search": ["the learned potential PET-MAD, with D3's dispersion, relaxed 32 placings, and has a work of separation of 0.24 J/m² for this one", "ZnSnAs₂(101) is made neutral by a partly filled outer plane, and ends, before relaxing and in 2 cells of its face, in Zn, As at 0.7 Å, Zn at 1.3 Å, As₂ at 1.8 Å", "WSe₂ ends, before relaxing and in one cell of its face, in Se, W at 1.7 Å"], "other_endings": [], "bonding": "shortest distance across 3.17 Å (Se–As, the film's atom first); contacts within 1.17 times their covalent radii and 0.7 Å of both atoms' shortest: none", "structure": {"cell_A": [[5.851, 0.0, 0.0], [0.0, 13.089, 0.0], [0.0, 0.0, 67.2]], "symbols": "Zn As Zn As As Sn Sn As As Sn Sn As As Zn Zn As As Zn Zn As As Sn Sn As As Sn Sn As As Zn Zn As As Zn Zn As As Sn Sn As As Sn Sn As As Zn Zn As As Zn Zn As As Sn Sn As As Sn Sn As As Zn Zn As As Zn Zn As As Sn Sn As As Sn Sn As As Zn As Zn Se W Se Se W Se Se W Se Se W Se Se W Se Se W Se Se W Se Se W Se Se W Se Se W Se Se W Se Se W Se Se W Se Se W Se Se W Se Se W Se Se W Se Se W Se Se W Se Se W Se Se W Se Se W Se Se W Se Se W Se Se W Se Se W Se Se W Se Se W Se Se W Se Se W Se Se W Se Se W Se", "substrate_atoms": 80, "positions_from_the_learned_potential_A": [[0.04, 0.65, 8.15], [1.7, 2.16, 7.6], [0.47, 3.81, 8.88], [4.28, 12.25, 8.97], [1.62, 5.97, 8.88], [2.92, 1.29, 9.74], [0.33, 7.77, 10.19], [1.69, 9.93, 10.2], [4.54, 3.26, 10.45], [5.84, 11.76, 11.04], [2.95, 5.23, 11.04], [1.46, 0.71, 11.86], [4.32, 7.31, 11.9], [0.03, 2.61, 12.39], [2.84, 9.26, 12.31], [4.24, 11.14, 13.03], [1.33, 4.6, 13.02], [2.93, 0.01, 13.67], [0.0, 6.55, 13.67], [4.39, 1.91, 14.2], [1.46, 8.46, 14.2], [2.93, 3.94, 14.98], [0.0, 10.48, 14.98], [1.6, 12.44, 15.64], [4.53, 5.9, 15.64], [0.0, 1.32, 16.29], [2.93, 7.86, 16.29], [1.46, 3.34, 17.07], [4.39, 9.89, 17.07], [0.0, 5.24, 17.6], [2.93, 11.79, 17.6], [4.25, 0.66, 18.25], [1.32, 7.21, 18.25], [2.93, 2.63, 18.91], [0.0, 9.17, 18.91], [4.39, 4.53, 19.44], [1.46, 11.07, 19.44], [2.93, 6.55, 20.22], [0.0, 0.01, 20.22], [1.6, 1.97, 20.87], [4.53, 8.51, 20.87], [0.0, 3.93, 21.52], [2.93, 10.48, 21.52], [1.46, 5.96, 22.3], [4.39, 12.5, 22.3], [0.0, 7.86, 22.83], [2.93, 1.31, 22.83], [4.25, 3.28, 23.49], [1.32, 9.82, 23.49], [2.93, 5.24, 24.14], [0.0, 11.79, 24.14], [4.39, 7.14, 24.67], [1.46, 0.6, 24.67], [2.93, 9.17, 25.45], [0.0, 2.62, 25.45], [1.6, 4.58, 26.1], [4.53, 11.13, 26.1], [0.0, 6.55, 26.76], [2.93, 0.0, 26.76], [1.46, 8.57, 27.53], [4.39, 2.03, 27.53], [0.0, 10.47, 28.07], [2.93, 3.93, 28.07], [4.26, 5.87, 28.72], [1.31, 12.43, 28.71], [2.96, 7.86, 29.33], [5.76, 1.22, 29.43], [4.37, 9.78, 29.86], [1.39, 3.17, 29.85], [2.91, 11.81, 30.7], [5.84, 5.22, 30.73], [1.6, 7.2, 31.25], [4.61, 0.54, 31.54], [0.04, 9.21, 31.92], [3.22, 2.68, 31.6], [1.34, 11.35, 32.78], [4.53, 4.47, 32.9], [3.33, 6.59, 32.8], [4.6, 8.27, 33.95], [2.97, 9.91, 33.64], [4.96, 1.29, 59.6], [3.98, 12.74, 57.94], [4.97, 1.29, 56.29], [3.96, 12.75, 52.97], [4.95, 1.3, 51.31], [3.96, 12.75, 49.65], [4.95, 1.3, 46.43], [3.96, 12.75, 44.77], [4.95, 1.3, 43.11], [0.08, 12.78, 39.9], [1.07, 1.31, 38.23], [0.09, 12.76, 36.59], [4.96, 4.56, 59.6], [3.98, 2.93, 57.94], [4.97, 4.56, 56.29], [3.96, 2.93, 52.97], [4.95, 4.57, 51.31], [3.96, 2.93, 49.65], [4.95, 4.57, 46.43], [3.96, 2.93, 44.77], [4.95, 4.57, 43.11], [0.08, 2.94, 39.89], [1.07, 4.58, 38.25], [0.09, 2.95, 36.58], [2.04, 2.93, 59.6], [1.05, 1.29, 57.94], [2.04, 2.93, 56.29], [1.04, 1.3, 52.97], [2.02, 2.93, 51.31], [1.04, 1.3, 49.65], [2.02, 2.93, 46.43], [1.04, 1.3, 44.77], [2.02, 2.93, 43.11], [3.01, 1.32, 39.88], [3.99, 2.95, 38.23], [3.01, 1.31, 36.57], [4.96, 7.84, 59.6], [3.98, 6.2, 57.94], [4.97, 7.83, 56.29], [3.96, 6.2, 52.97], [4.95, 7.84, 51.31], [3.96, 6.21, 49.65], [4.95, 7.84, 46.43], [3.96, 6.2, 44.77], [4.95, 7.84, 43.11], [0.08, 6.21, 39.91], [1.05, 7.86, 38.28], [0.08, 6.23, 36.6], [2.04, 6.2, 59.6], [1.05, 4.56, 57.94], [2.04, 6.2, 56.29], [1.04, 4.57, 52.97], [2.02, 6.2, 51.31], [1.04, 4.57, 49.65], [2.02, 6.21, 46.43], [1.04, 4.57, 44.77], [2.02, 6.2, 43.11], [3.01, 4.57, 39.9], [3.99, 6.21, 38.26], [3.01, 4.59, 36.58], [4.96, 11.11, 59.6], [3.98, 9.47, 57.94], [4.97, 11.11, 56.29], [3.96, 9.48, 52.97], [4.95, 11.11, 51.31], [3.96, 9.48, 49.65], [4.95, 11.11, 46.43], [3.96, 9.48, 44.77], [4.95, 11.11, 43.11], [0.08, 9.5, 39.93], [1.08, 11.14, 38.27], [0.09, 9.5, 36.63], [2.04, 9.47, 59.6], [1.05, 7.84, 57.94], [2.04, 9.47, 56.29], [1.04, 7.84, 52.97], [2.02, 9.48, 51.31], [1.04, 7.84, 49.65], [2.02, 9.48, 46.43], [1.04, 7.84, 44.77], [2.02, 9.48, 43.11], [3.01, 7.85, 39.92], [4.0, 9.5, 38.27], [2.99, 7.86, 36.64], [2.04, 12.74, 59.6], [1.05, 11.11, 57.94], [2.04, 12.74, 56.29], [1.04, 11.11, 52.97], [2.02, 12.75, 51.31], [1.04, 11.11, 49.65], [2.02, 12.75, 46.43], [1.04, 11.11, 44.77], [2.02, 12.75, 43.11], [3.02, 11.14, 39.91], [4.0, 12.77, 38.24], [3.01, 11.11, 36.6]], "relaxed_positions_A": [[0.04, 0.65, 8.15], [1.7, 2.16, 7.6], [0.47, 3.81, 8.88], [4.28, 12.25, 8.97], [1.62, 5.97, 8.88], [2.92, 1.29, 9.74], [0.33, 7.77, 10.19], [1.69, 9.93, 10.2], [4.54, 3.26, 10.45], [5.84, 11.76, 11.04], [2.95, 5.23, 11.04], [1.46, 0.71, 11.86], [4.32, 7.31, 11.9], [0.03, 2.61, 12.39], [2.84, 9.26, 12.31], [4.24, 11.14, 13.03], [1.33, 4.6, 13.02], [2.93, 0.01, 13.67], [0.0, 6.55, 13.67], [4.39, 1.91, 14.2], [1.46, 8.46, 14.2], [2.93, 3.94, 14.98], [0.0, 10.48, 14.98], [1.6, 12.44, 15.64], [4.53, 5.9, 15.64], [0.0, 1.32, 16.29], [2.93, 7.86, 16.29], [1.46, 3.34, 17.07], [4.39, 9.89, 17.07], [0.0, 5.24, 17.6], [2.93, 11.79, 17.6], [4.25, 0.66, 18.25], [1.32, 7.21, 18.25], [2.93, 2.63, 18.91], [0.0, 9.17, 18.91], [4.39, 4.53, 19.44], [1.46, 11.07, 19.44], [2.93, 6.55, 20.22], [0.0, 0.01, 20.22], [1.6, 1.97, 20.87], [4.53, 8.51, 20.87], [0.0, 3.93, 21.52], [2.93, 10.48, 21.52], [1.46, 5.96, 22.3], [4.39, 12.5, 22.3], [0.0, 7.86, 22.83], [2.93, 1.31, 22.83], [4.25, 3.28, 23.49], [1.32, 9.82, 23.49], [2.93, 5.24, 24.14], [0.0, 11.79, 24.14], [4.39, 7.14, 24.67], [1.46, 0.6, 24.67], [2.93, 9.17, 25.45], [0.0, 2.62, 25.45], [1.6, 4.58, 26.1], [4.53, 11.13, 26.1], [0.0, 6.55, 26.76], [2.93, 0.0, 26.76], [1.46, 8.57, 27.53], [4.39, 2.03, 27.53], [0.0, 10.47, 28.07], [2.93, 3.93, 28.07], [4.26, 5.87, 28.72], [1.32, 12.43, 28.72], [2.96, 7.85, 29.33], [5.75, 1.22, 29.44], [4.37, 9.77, 29.86], [1.39, 3.17, 29.86], [2.92, 11.8, 30.7], [5.86, 5.24, 30.7], [1.6, 7.21, 31.26], [4.62, 0.53, 31.58], [0.03, 9.21, 31.93], [3.27, 2.69, 31.54], [1.34, 11.35, 32.76], [4.55, 4.49, 32.88], [3.35, 6.6, 32.78], [4.6, 8.28, 33.97], [2.97, 9.91, 33.66], [4.91, 1.3, 59.75], [3.93, 12.75, 58.1], [4.92, 1.3, 56.45], [3.91, 12.76, 53.12], [4.9, 1.31, 51.46], [3.91, 12.76, 49.81], [4.9, 1.31, 46.58], [3.91, 12.76, 44.92], [4.9, 1.3, 43.27], [0.09, 12.79, 39.93], [1.08, 1.32, 38.26], [0.1, 12.76, 36.61], [4.91, 4.57, 59.75], [3.93, 2.94, 58.1], [4.92, 4.57, 56.45], [3.91, 2.94, 53.12], [4.9, 4.58, 51.46], [3.91, 2.94, 49.81], [4.9, 4.58, 46.58], [3.91, 2.94, 44.92], [4.9, 4.58, 43.27], [0.09, 2.95, 39.92], [1.07, 4.59, 38.28], [0.1, 2.96, 36.61], [1.99, 2.94, 59.75], [1.0, 1.3, 58.1], [1.99, 2.94, 56.45], [0.99, 1.31, 53.12], [1.97, 2.94, 51.46], [0.99, 1.31, 49.81], [1.97, 2.94, 46.58], [0.99, 1.31, 44.92], [1.97, 2.94, 43.27], [3.02, 1.32, 39.92], [4.0, 2.96, 38.26], [3.02, 1.32, 36.6], [4.91, 7.85, 59.75], [3.93, 6.21, 58.1], [4.92, 7.84, 56.45], [3.91, 6.21, 53.12], [4.9, 7.85, 51.46], [3.91, 6.21, 49.81], [4.9, 7.85, 46.58], [3.91, 6.21, 44.92], [4.9, 7.85, 43.27], [0.08, 6.21, 39.95], [1.06, 7.86, 38.31], [0.09, 6.23, 36.63], [1.99, 6.21, 59.75], [1.0, 4.57, 58.1], [1.99, 6.21, 56.45], [0.99, 4.58, 53.12], [1.97, 6.21, 51.46], [0.99, 4.58, 49.81], [1.97, 6.21, 46.58], [0.99, 4.58, 44.92], [1.97, 6.21, 43.27], [3.01, 4.58, 39.93], [4.0, 6.22, 38.29], [3.01, 4.6, 36.61], [4.91, 11.12, 59.75], [3.93, 9.48, 58.1], [4.92, 11.12, 56.45], [3.91, 9.49, 53.12], [4.9, 11.12, 51.46], [3.91, 9.49, 49.81], [4.9, 11.12, 46.58], [3.91, 9.49, 44.92], [4.9, 11.12, 43.27], [0.09, 9.51, 39.96], [1.08, 11.15, 38.3], [0.1, 9.51, 36.66], [1.99, 9.48, 59.75], [1.0, 7.84, 58.1], [1.99, 9.48, 56.45], [0.99, 7.85, 53.12], [1.97, 9.49, 51.46], [0.99, 7.85, 49.81], [1.97, 9.49, 46.58], [0.99, 7.85, 44.92], [1.97, 9.49, 43.27], [3.01, 7.86, 39.95], [4.01, 9.5, 38.3], [2.98, 7.86, 36.67], [1.99, 12.75, 59.75], [1.0, 11.12, 58.1], [1.99, 12.75, 56.45], [0.99, 11.12, 53.12], [1.97, 12.76, 51.46], [0.99, 11.12, 49.81], [1.97, 12.76, 46.58], [0.99, 11.12, 44.92], [1.97, 12.76, 43.27], [3.03, 11.15, 39.94], [4.01, 12.78, 38.27], [3.02, 11.12, 36.63]], "largest_force_eV_per_A": 0.009}, "notes_on_the_results": {"warnings": ["ZnSnAs₂'s bare levels, and so the dipole, are those of its partly filled plane, and may be far from a real surface's. So may the line-up, where the crystals hardly bond.", "The joined cell has rearranged, moving an atom of Se in WSe₂ by 2.0 Å, and another search could end elsewhere.", "Alone, the slab of WSe₂ has rearranged, moving an atom of Se by 1.9 Å, much as in the joined cell. Its bare levels are that slab's, and the work is measured against it."]}, "run_times": ["structure search with the learned potential PET-MAD and D3 (176 atoms): 241 s on 16 vCPUs (Intel Xeon).", "r²SCAN+rVV10 potentials and edges of a bulk crystal in our DFT code, 2 runs (6 to 8 atoms): 6 s each on 16 vCPUs (AMD EPYC).", "HSE06 band edges of a bulk crystal in our DFT code, 2 runs (6 to 8 atoms): 9 to 15 s each on 16 vCPUs (AMD EPYC).", "r²SCAN+rVV10 relaxation of a slab in our DFT code, 3 runs (80 to 176 atoms): 214 to 1,141 s each on 16 vCPUs (Intel Xeon).", "r²SCAN+rVV10 single point of a slab in our DFT code, 3 runs (80 to 176 atoms): 121 to 446 s each on 16 vCPUs (Intel Xeon)."]}